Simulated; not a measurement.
{"series": "Wet etching by water, helped by H₂SO₄, with 3 further water molecules: Si–NH₂, with NH₂ or OH on the centre", "what_changes": "the number of OH groups on the centre", "about": "These values are gathered from the members' own records, and the series may have further members that aren't given here. A pair of members is compared in the methods that have both. The methods disagree on it if two put it in opposite orders, each by more than any stated margin, and it's otherwise too close to tell if one is within that margin. Signs are counted likewise. A percentage is null where the mean size is within the margin. Agreement between methods doesn't show that they're right.", "quantities": [{"quantity": "the free-energy barrier at 25 °C, in kJ/mol, as the largest rise from the separate reactants, their complex or an intermediate", "methods_and_checks": ["Each cluster is a free molecule, whose name gives the bond that breaks after a dash, or as atoms 1 and 2 of its SMILES, and one step's rate isn't a film's etch rate. The functionals' values are def2-TZVPD single points by PySCF 2.15.1, in SMD water unless another continuum is named, on B3LYP-D4's structures, which a learned potential proposed, and with B3LYP-D4's vibrations. Any CCSD(T) is Psi4 1.11's DLPNO, with MP2's correction to the basis limit and ωB97M-V's solvation. The separate reactants are the cluster alone, and the etchant with its waters, each at 1 mol/L but for water, which is pure. Every method's barrier is along the path whose top is the lowest found by ωB97M-V, though it may start from a minimum beside that path, and every method's highest free energy is on that same path, which needn't be the lowest by the other methods. These calculations missed their check against measurements. ωB97M-V's barriers are 13 kJ/mol (17%) off on average for molecules in water, and order 49 of 53 clearly different pairs rightly, but its differences are about as far off as the measured ones are large. Against films' etch rates it's 27 kJ/mol (30%) off for Si, Ge and their compounds, and 44 (54%) too low for metals' oxides. It orders only 24 of 35 clear pairs of films rightly, and wrongly makes nitride faster than silica in dilute HF, and Ge slower than Si in H₂O₂.", "Water's own path also runs in such a bath, so a barrier above water's doesn't mean that this etchant slows the step.", "The etchant's parts start together, and the cost of bringing them together from a dilute bath is left out."], "members": [{"member": "Si(NH₂)₃–NH₂", "note": "Associative. Its zero leaves out the coming together of HSO₄⁻ and H₃O⁺ from a dilute bath, whose free energy is +13 kJ/mol by ωB97M-V at 1 mol/L, from three waters round each.", "ωB97M-V": 47.3, "PBE0-D3(BJ)": 45.7, "r²SCAN-D4": 45.6, "LC-ωPBE-D3(BJ)": 51.2, "ωB97M-V in C-PCM": 42.0}, {"member": "Si(OH)₃–NH₂", "note": "Associative. Its zero leaves out the coming together of HSO₄⁻ and H₃O⁺ from a dilute bath, whose free energy is +13 kJ/mol by ωB97M-V at 1 mol/L, from three waters round each. Its record lists a doubt.", "ωB97M-V": 31.1, "PBE0-D3(BJ)": 31.8, "r²SCAN-D4": 32.2, "LC-ωPBE-D3(BJ)": 34.0, "ωB97M-V in C-PCM": 26.3}], "agreement": {"margin": 4.0, "all methods": {"on_each_member's_sign": {"agree": 2, "disagree": 0}, "on_each_pair's_order": {"agree": 1, "disagree": 0}}, "PBE0-D3(BJ) against ωB97M-V": {"on_each_member's_sign": {"agree": 2, "disagree": 0}, "on_each_pair's_order": {"agree": 1, "disagree": 0}, "mean_difference": -0.45, "mean_absolute_difference_as_percent_of_the_mean_size": 2.9, "mean_absolute_difference_in_changes_between_members_as_percent_of_their_mean_size": 14.2}, "r²SCAN-D4 against ωB97M-V": {"on_each_member's_sign": {"agree": 2, "disagree": 0}, "on_each_pair's_order": {"agree": 1, "disagree": 0}, "mean_difference": -0.3, "mean_absolute_difference_as_percent_of_the_mean_size": 3.6, "mean_absolute_difference_in_changes_between_members_as_percent_of_their_mean_size": 17.3}, "LC-ωPBE-D3(BJ) against ωB97M-V": {"on_each_member's_sign": {"agree": 2, "disagree": 0}, "on_each_pair's_order": {"agree": 1, "disagree": 0}, "mean_difference": 3.4, "mean_absolute_difference_as_percent_of_the_mean_size": 8.7, "mean_absolute_difference_in_changes_between_members_as_percent_of_their_mean_size": 6.2}, "ωB97M-V in C-PCM against ωB97M-V": {"on_each_member's_sign": {"agree": 2, "disagree": 0}, "on_each_pair's_order": {"agree": 1, "disagree": 0}, "mean_difference": -5.05, "mean_absolute_difference_as_percent_of_the_mean_size": 12.9, "mean_absolute_difference_in_changes_between_members_as_percent_of_their_mean_size": 3.1}}}, {"quantity": "the path's highest free energy above the separate reactants at 25 °C, in kJ/mol", "methods_and_checks": ["Each cluster is a free molecule, whose name gives the bond that breaks after a dash, or as atoms 1 and 2 of its SMILES, and one step's rate isn't a film's etch rate. The functionals' values are def2-TZVPD single points by PySCF 2.15.1, in SMD water unless another continuum is named, on B3LYP-D4's structures, which a learned potential proposed, and with B3LYP-D4's vibrations. Any CCSD(T) is Psi4 1.11's DLPNO, with MP2's correction to the basis limit and ωB97M-V's solvation. The separate reactants are the cluster alone, and the etchant with its waters, each at 1 mol/L but for water, which is pure. Every method's barrier is along the path whose top is the lowest found by ωB97M-V, though it may start from a minimum beside that path, and every method's highest free energy is on that same path, which needn't be the lowest by the other methods. These calculations missed their check against measurements. ωB97M-V's barriers are 13 kJ/mol (17%) off on average for molecules in water, and order 49 of 53 clearly different pairs rightly, but its differences are about as far off as the measured ones are large. Against films' etch rates it's 27 kJ/mol (30%) off for Si, Ge and their compounds, and 44 (54%) too low for metals' oxides. It orders only 24 of 35 clear pairs of films rightly, and wrongly makes nitride faster than silica in dilute HF, and Ge slower than Si in H₂O₂.", "Water's own path also runs in such a bath, so a barrier above water's doesn't mean that this etchant slows the step.", "The etchant's parts start together, and the cost of bringing them together from a dilute bath is left out."], "members": [{"member": "Si(NH₂)₃–NH₂", "ωB97M-V": -36.2, "PBE0-D3(BJ)": -37.3, "r²SCAN-D4": -35.4, "LC-ωPBE-D3(BJ)": -41.3, "ωB97M-V in C-PCM": -34.4}, {"member": "Si(OH)₃–NH₂", "ωB97M-V": -3.9, "PBE0-D3(BJ)": -4.8, "r²SCAN-D4": -10.8, "LC-ωPBE-D3(BJ)": -1.7, "ωB97M-V in C-PCM": -13.4}], "agreement": {"margin": 4.0, "all methods": {"on_each_member's_sign": {"agree": 1, "disagree": 0, "too_close_to_tell": 1}, "on_each_pair's_order": {"agree": 1, "disagree": 0}}, "PBE0-D3(BJ) against ωB97M-V": {"on_each_member's_sign": {"agree": 1, "disagree": 0, "too_close_to_tell": 1}, "on_each_pair's_order": {"agree": 1, "disagree": 0}, "mean_difference": -1.0, "mean_absolute_difference_as_percent_of_the_mean_size": 5.0, "mean_absolute_difference_in_changes_between_members_as_percent_of_their_mean_size": 0.6}, "r²SCAN-D4 against ωB97M-V": {"on_each_member's_sign": {"agree": 1, "disagree": 0, "too_close_to_tell": 1}, "on_each_pair's_order": {"agree": 1, "disagree": 0}, "mean_difference": -3.05, "mean_absolute_difference_as_percent_of_the_mean_size": 19.2, "mean_absolute_difference_in_changes_between_members_as_percent_of_their_mean_size": 23.8}, "LC-ωPBE-D3(BJ) against ωB97M-V": {"on_each_member's_sign": {"agree": 1, "disagree": 0, "too_close_to_tell": 1}, "on_each_pair's_order": {"agree": 1, "disagree": 0}, "mean_difference": -1.45, "mean_absolute_difference_as_percent_of_the_mean_size": 18.2, "mean_absolute_difference_in_changes_between_members_as_percent_of_their_mean_size": 22.6}, "ωB97M-V in C-PCM against ωB97M-V": {"on_each_member's_sign": {"agree": 1, "disagree": 0, "too_close_to_tell": 1}, "on_each_pair's_order": {"agree": 1, "disagree": 0}, "mean_difference": -3.85, "mean_absolute_difference_as_percent_of_the_mean_size": 28.2, "mean_absolute_difference_in_changes_between_members_as_percent_of_their_mean_size": 35.0}}}]}